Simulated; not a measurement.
{"series": "Diffusion of Te along the Σ5 (310)[001] symmetric tilt boundary of metals", "what_changes": "the host", "about": "These values are gathered from the members' own records, and the series may have further members that aren't given here. A pair of members is compared in the methods that have both. The methods disagree on it if two put it in opposite orders, each by more than any stated margin, and it's otherwise too close to tell if one is within that margin. Signs are counted likewise. A percentage is null where the mean size is within the margin. Agreement between methods doesn't show that they're right.", "quantities": [{"quantity": "activation energy in the easiest direction, in eV", "methods_and_checks": ["r²SCAN forms and saddles in the DFT code, from a learned potential's search, with the other methods as single points on those structures, scaled to their own lattices. They're at 0 K, with one defect in a small periodic cell. Each activation energy counts from the lowest state in its own cell, so a boundary that binds the mover can have a higher one than the crystal and still carry more. H, B, C, N and O were made to travel only as interstitials. This sort missed its lab check, of activation energies in metals. Differences between guests in one metal were off by 0.41 eV, or 148% of their measured size. Differences between metals' self-diffusion were off by 0.50 eV, or 54% of their measured size. Most guests' measurements are of the triple product, which includes segregation, and were compared with the route's top over the guest in the perfect crystal. The median of three of our higher-energy boundaries stood for a polycrystal. Each was taken in its easiest direction, though a real polycrystal needs the harder ones too."], "members": [{"member": "Cu (fcc)", "r²SCAN": 1.24, "PBEsol": 1.35, "RPBE": 1.11}, {"member": "Mo (bcc)", "r²SCAN": 2.74, "PBEsol": 2.59, "RPBE": 2.48}, {"member": "Rh (fcc)", "note": "For Te as an interstitial, or on a site beside an interstitial Rh atom, at the boundary: its highest hop along [001] moves 7 atoms at once, by 9.5 Å in all, in a cell only 9.7 Å wide, so its barrier may depend on that width.", "r²SCAN": 1.7, "PBEsol": 1.81, "RPBE": 1.55}, {"member": "Ag (fcc)", "r²SCAN": 0.81, "PBEsol": 0.96, "RPBE": 0.7}, {"member": "Ir (fcc)", "r²SCAN": 2.41, "PBEsol": 2.67, "RPBE": 2.32}], "agreement": {"margin": 0.05, "all methods": {"on_each_member's_sign": {"agree": 5, "disagree": 0}, "on_each_pair's_order": {"agree": 9, "disagree": 1}}, "PBEsol against r²SCAN": {"on_each_member's_sign": {"agree": 5, "disagree": 0}, "on_each_pair's_order": {"agree": 9, "disagree": 1}, "mean_difference": 0.096, "mean_absolute_difference_as_percent_of_the_mean_size": 8.8, "mean_absolute_difference_in_changes_between_members_as_percent_of_their_mean_size": 17.1}, "RPBE against r²SCAN": {"on_each_member's_sign": {"agree": 5, "disagree": 0}, "on_each_pair's_order": {"agree": 10, "disagree": 0}, "mean_difference": -0.148, "mean_absolute_difference_as_percent_of_the_mean_size": 8.3, "mean_absolute_difference_in_changes_between_members_as_percent_of_their_mean_size": 7.6}}}, {"quantity": "segregation energy of the lowest state, in eV (negative where it's bound)", "methods_and_checks": ["r²SCAN forms and saddles in the DFT code, from a learned potential's search, with the other methods as single points on those structures, scaled to their own lattices. They're at 0 K, with one defect in a small periodic cell. Each activation energy counts from the lowest state in its own cell, so a boundary that binds the mover can have a higher one than the crystal and still carry more. H, B, C, N and O were made to travel only as interstitials. This sort missed its lab check, of activation energies in metals. Differences between guests in one metal were off by 0.41 eV, or 148% of their measured size. Differences between metals' self-diffusion were off by 0.50 eV, or 54% of their measured size. Most guests' measurements are of the triple product, which includes segregation, and were compared with the route's top over the guest in the perfect crystal. The median of three of our higher-energy boundaries stood for a polycrystal. Each was taken in its easiest direction, though a real polycrystal needs the harder ones too."], "members": [{"member": "Cu (fcc)", "r²SCAN": -1.16, "PBEsol": -1.18, "RPBE": -0.98}, {"member": "Mo (bcc)", "r²SCAN": -1.11, "PBEsol": -1.07, "RPBE": -1.09}, {"member": "Rh (fcc)", "note": "For Te as an interstitial, or on a site beside an interstitial Rh atom, at the boundary: its highest hop along [001] moves 7 atoms at once, by 9.5 Å in all, in a cell only 9.7 Å wide, so its barrier may depend on that width.", "r²SCAN": -1.05, "PBEsol": -1.06, "RPBE": -0.96}, {"member": "Ag (fcc)", "r²SCAN": -0.64, "PBEsol": -0.7, "RPBE": -0.47}, {"member": "Ir (fcc)", "r²SCAN": -1.77, "PBEsol": -1.87, "RPBE": -1.73}], "agreement": {"margin": 0.05, "all methods": {"on_each_member's_sign": {"agree": 5, "disagree": 0}, "on_each_pair's_order": {"agree": 7, "disagree": 1, "too_close_to_tell": 2}}, "PBEsol against r²SCAN": {"on_each_member's_sign": {"agree": 5, "disagree": 0}, "on_each_pair's_order": {"agree": 8, "disagree": 0, "too_close_to_tell": 2}, "mean_difference": -0.03, "mean_absolute_difference_as_percent_of_the_mean_size": 4.0, "mean_absolute_difference_in_changes_between_members_as_percent_of_their_mean_size": 13.9}, "RPBE against r²SCAN": {"on_each_member's_sign": {"agree": 5, "disagree": 0}, "on_each_pair's_order": {"agree": 8, "disagree": 0, "too_close_to_tell": 2}, "mean_difference": 0.1, "mean_absolute_difference_as_percent_of_the_mean_size": 8.7, "mean_absolute_difference_in_changes_between_members_as_percent_of_their_mean_size": 19.0}}}, {"quantity": "activation energy in the easiest direction less the perfect crystal's, in eV", "methods_and_checks": ["r²SCAN forms and saddles in the DFT code, from a learned potential's search, with the other methods as single points on those structures, scaled to their own lattices. They're at 0 K, with one defect in a small periodic cell. Each activation energy counts from the lowest state in its own cell, so a boundary that binds the mover can have a higher one than the crystal and still carry more. H, B, C, N and O were made to travel only as interstitials. This sort missed its lab check, of activation energies in metals. Differences between guests in one metal were off by 0.41 eV, or 148% of their measured size. Differences between metals' self-diffusion were off by 0.50 eV, or 54% of their measured size. Most guests' measurements are of the triple product, which includes segregation, and were compared with the route's top over the guest in the perfect crystal. The median of three of our higher-energy boundaries stood for a polycrystal. Each was taken in its easiest direction, though a real polycrystal needs the harder ones too."], "members": [{"member": "Cu (fcc)", "r²SCAN": -0.3, "PBEsol": -0.31, "RPBE": -0.23}, {"member": "Mo (bcc)", "r²SCAN": -1.34, "PBEsol": -1.35, "RPBE": -1.16}, {"member": "Rh (fcc)", "note": "For Te as an interstitial, or on a site beside an interstitial Rh atom, at the boundary: its highest hop along [001] moves 7 atoms at once, by 9.5 Å in all, in a cell only 9.7 Å wide, so its barrier may depend on that width.", "r²SCAN": -1.44, "PBEsol": -1.7, "RPBE": -1.36}, {"member": "Ag (fcc)", "r²SCAN": -0.38, "PBEsol": -0.49, "RPBE": -0.29}, {"member": "Ir (fcc)", "r²SCAN": -1.15, "PBEsol": -1.25, "RPBE": -1.02}], "agreement": {"margin": 0.05, "all methods": {"on_each_member's_sign": {"agree": 5, "disagree": 0}, "on_each_pair's_order": {"agree": 10, "disagree": 0}}, "PBEsol against r²SCAN": {"on_each_member's_sign": {"agree": 5, "disagree": 0}, "on_each_pair's_order": {"agree": 10, "disagree": 0}, "mean_difference": -0.098, "mean_absolute_difference_as_percent_of_the_mean_size": 10.6, "mean_absolute_difference_in_changes_between_members_as_percent_of_their_mean_size": 18.5}, "RPBE against r²SCAN": {"on_each_member's_sign": {"agree": 5, "disagree": 0}, "on_each_pair's_order": {"agree": 10, "disagree": 0}, "mean_difference": 0.11, "mean_absolute_difference_as_percent_of_the_mean_size": 11.9, "mean_absolute_difference_in_changes_between_members_as_percent_of_their_mean_size": 8.3}}}, {"quantity": "activation energy of that mover's dilute flux in the easiest direction less the perfect crystal's, in eV (with the segregation energy counted)", "methods_and_checks": ["r²SCAN forms and saddles in the DFT code, from a learned potential's search, with the other methods as single points on those structures, scaled to their own lattices. They're at 0 K, with one defect in a small periodic cell. Each activation energy counts from the lowest state in its own cell, so a boundary that binds the mover can have a higher one than the crystal and still carry more. H, B, C, N and O were made to travel only as interstitials. This sort missed its lab check, of activation energies in metals. Differences between guests in one metal were off by 0.41 eV, or 148% of their measured size. Differences between metals' self-diffusion were off by 0.50 eV, or 54% of their measured size. Most guests' measurements are of the triple product, which includes segregation, and were compared with the route's top over the guest in the perfect crystal. The median of three of our higher-energy boundaries stood for a polycrystal. Each was taken in its easiest direction, though a real polycrystal needs the harder ones too."], "members": [{"member": "Cu (fcc)", "r²SCAN": -1.46, "PBEsol": -1.49, "RPBE": -1.21}, {"member": "Mo (bcc)", "r²SCAN": -2.45, "PBEsol": -2.42, "RPBE": -2.25}, {"member": "Rh (fcc)", "note": "For Te as an interstitial, or on a site beside an interstitial Rh atom, at the boundary: its highest hop along [001] moves 7 atoms at once, by 9.5 Å in all, in a cell only 9.7 Å wide, so its barrier may depend on that width.", "r²SCAN": -2.49, "PBEsol": -2.76, "RPBE": -2.32}, {"member": "Ag (fcc)", "r²SCAN": -1.03, "PBEsol": -1.19, "RPBE": -0.76}, {"member": "Ir (fcc)", "r²SCAN": -2.93, "PBEsol": -3.12, "RPBE": -2.76}], "agreement": {"margin": 0.05, "all methods": {"on_each_member's_sign": {"agree": 5, "disagree": 0}, "on_each_pair's_order": {"agree": 9, "disagree": 0, "too_close_to_tell": 1}}, "PBEsol against r²SCAN": {"on_each_member's_sign": {"agree": 5, "disagree": 0}, "on_each_pair's_order": {"agree": 9, "disagree": 0, "too_close_to_tell": 1}, "mean_difference": -0.124, "mean_absolute_difference_as_percent_of_the_mean_size": 6.6, "mean_absolute_difference_in_changes_between_members_as_percent_of_their_mean_size": 15.7}, "RPBE against r²SCAN": {"on_each_member's_sign": {"agree": 5, "disagree": 0}, "on_each_pair's_order": {"agree": 9, "disagree": 0, "too_close_to_tell": 1}, "mean_difference": 0.212, "mean_absolute_difference_as_percent_of_the_mean_size": 10.2, "mean_absolute_difference_in_changes_between_members_as_percent_of_their_mean_size": 5.8}}}]}